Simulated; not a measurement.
{"series": "Guests on sites of Nb at the top of the slip by 1/2[1 -1 1] on (1 1 0) in bcc Nb", "what_changes": "the guest", "about": "These values are gathered from the members' own records, and the series may have further members that aren't given here. A pair of members is compared in the methods that have both. The methods disagree on it if two put it in opposite orders, each by more than any stated margin, and it's otherwise too close to tell if one is within that margin. Signs are counted likewise. A percentage is null where the mean size is within the margin. Agreement between methods doesn't show that they're right.", "quantities": [{"quantity": "the segregation energy on the site nearest the fault's middle, in eV", "methods_and_checks": ["Each energy is against a site far from the fault, and is negative where the fault binds the guest. r²SCAN relaxed a member in our DFT code, with plane waves and PAW, and any other functional is a single point on that structure, scaled to its own volume but for HSE06 and TASK. These segregation energies haven't been checked against measurements."], "members": [{"member": "a vacancy of Nb", "r2SCAN": -0.739, "PBEsol": -0.697, "RPBE": -0.624}, {"member": "Li on a site of Nb", "r2SCAN": -0.185, "PBEsol": -0.163, "RPBE": -0.162}, {"member": "Be on a site of Nb", "r2SCAN": -0.171, "PBEsol": -0.135, "RPBE": -0.148}, {"member": "Mg on a site of Nb", "r2SCAN": -0.076, "PBEsol": -0.092, "RPBE": -0.08}, {"member": "Al on a site of Nb", "r2SCAN": -0.005, "PBEsol": -0.011, "RPBE": -0.018}, {"member": "Si on a site of Nb", "r2SCAN": -0.201, "PBEsol": -0.174, "RPBE": -0.2}, {"member": "P on a site of Nb", "r2SCAN": -0.496, "PBEsol": -0.44, "RPBE": -0.47}, {"member": "S on a site of Nb", "note": "The guest lies 0.41 Å off its site at the reference, and not every direction was tried at each site. ", "r2SCAN": -0.688, "PBEsol": -0.621, "RPBE": -0.605}, {"member": "Ca on a site of Nb", "r2SCAN": -0.554, "PBEsol": -0.551, "RPBE": -0.51}, {"member": "Sc on a site of Nb", "r2SCAN": -0.287, "PBEsol": -0.296, "RPBE": -0.269, "r2SCAN in VASP": -0.292}, {"member": "Ti on a site of Nb", "r2SCAN": -0.103, "PBEsol": -0.118, "RPBE": -0.106}, {"member": "V on a site of Nb", "note": "In PBEsol the largest moments at the main sites are 0, 0, 0 and 0 μB, unlike r²SCAN's, so its energies are of another magnetic state. In RPBE the largest moments at the main sites are 0, 0, 0 and 0 μB, unlike r²SCAN's, so its energies are of another magnetic state.", "r2SCAN": 0.043, "PBEsol": -0.024, "RPBE": -0.025}, {"member": "Cr on a site of Nb", "note": "In PBEsol the largest moments at the main sites are 0.4, 0, 0 and 0 μB, unlike r²SCAN's, so its energies are of another magnetic state. In RPBE the largest moments at the main sites are 1.89, 1.75, 1.79 and 1.76 μB, unlike r²SCAN's, so its energies are of another magnetic state.", "r2SCAN": 0.092, "PBEsol": 0.03, "RPBE": 0.047}, {"member": "Mn on a site of Nb", "note": "In PBEsol the largest moments at the main sites are 1.73, 1.95, 1.76 and 1.53 μB, unlike r²SCAN's, so its energies are of another magnetic state. In RPBE the largest moments at the main sites are 2.58, 2.64, 2.61 and 2.49 μB, unlike r²SCAN's, so its energies are of another magnetic state.", "r2SCAN": 0.041, "PBEsol": 0.053, "RPBE": 0.027}, {"member": "Fe on a site of Nb", "note": "In PBEsol the largest moments at the main sites are 0, 0 and 0 μB, unlike r²SCAN's, so its energies are of another magnetic state. In RPBE the largest moments at the main sites are 1.18, 1.51 and 1.48 μB, unlike r²SCAN's, so its energies are of another magnetic state.", "r2SCAN": 0.003, "PBEsol": 0.095, "RPBE": 0.056}, {"member": "Co on a site of Nb", "note": "In PBEsol the largest moments at the main sites are 0, 0, 0 and 0 μB, unlike r²SCAN's, so its energies are of another magnetic state. In RPBE the largest moments at the main sites are 0, 0, 0.73 and 0.39 μB, unlike r²SCAN's, so its energies are of another magnetic state.", "r2SCAN": 0.056, "PBEsol": 0.053, "RPBE": 0.035}, {"member": "Cu on a site of Nb", "r2SCAN": -0.022, "PBEsol": -0.002, "RPBE": -0.011}, {"member": "Zn on a site of Nb", "r2SCAN": -0.028, "PBEsol": -0.026, "RPBE": -0.03}, {"member": "Ga on a site of Nb", "r2SCAN": -0.044, "PBEsol": -0.043, "RPBE": -0.047}, {"member": "Ge on a site of Nb", "r2SCAN": -0.145, "PBEsol": -0.133, "RPBE": -0.143}, {"member": "As on a site of Nb", "r2SCAN": -0.299, "PBEsol": -0.277, "RPBE": -0.285}, {"member": "Se on a site of Nb", "r2SCAN": -0.436, "PBEsol": -0.413, "RPBE": -0.407}, {"member": "Y on a site of Nb", "r2SCAN": -0.521, "PBEsol": -0.514, "RPBE": -0.483}, {"member": "Mo on a site of Nb", "r2SCAN": 0.211, "PBEsol": 0.208, "RPBE": 0.191}, {"member": "Ru on a site of Nb", "r2SCAN": 0.284, "PBEsol": 0.309, "RPBE": 0.263}, {"member": "Rh on a site of Nb", "r2SCAN": 0.239, "PBEsol": 0.27, "RPBE": 0.223}, {"member": "Pd on a site of Nb", "r2SCAN": 0.187, "PBEsol": 0.202, "RPBE": 0.164}, {"member": "Ag on a site of Nb", "r2SCAN": 0.111, "PBEsol": 0.107, "RPBE": 0.081}, {"member": "Cd on a site of Nb", "r2SCAN": 0.081, "PBEsol": 0.057, "RPBE": 0.046}, {"member": "In on a site of Nb", "r2SCAN": 0.089, "PBEsol": 0.051, "RPBE": 0.05}, {"member": "Sn on a site of Nb", "r2SCAN": 0.054, "PBEsol": 0.018, "RPBE": 0.016}, {"member": "Sb on a site of Nb", "r2SCAN": -0.045, "PBEsol": -0.071, "RPBE": -0.077}, {"member": "Te on a site of Nb", "r2SCAN": -0.179, "PBEsol": -0.198, "RPBE": -0.204}, {"member": "La on a site of Nb", "r2SCAN": -0.466, "PBEsol": -0.448, "RPBE": -0.474}, {"member": "Hf on a site of Nb", "r2SCAN": -0.188, "PBEsol": -0.202, "RPBE": -0.183}, {"member": "Ta on a site of Nb", "r2SCAN": 0.025, "PBEsol": 0.015, "RPBE": 0.017}, {"member": "W on a site of Nb", "r2SCAN": 0.226, "PBEsol": 0.221, "RPBE": 0.203}, {"member": "Re on a site of Nb", "r2SCAN": 0.349, "PBEsol": 0.352, "RPBE": 0.316}, {"member": "Os on a site of Nb", "r2SCAN": 0.362, "PBEsol": 0.383, "RPBE": 0.329}, {"member": "Ir on a site of Nb", "r2SCAN": 0.323, "PBEsol": 0.355, "RPBE": 0.292}, {"member": "Pt on a site of Nb", "r2SCAN": 0.276, "PBEsol": 0.296, "RPBE": 0.242}, {"member": "Au on a site of Nb", "r2SCAN": 0.212, "PBEsol": 0.208, "RPBE": 0.17}, {"member": "Pb on a site of Nb", "r2SCAN": 0.074, "PBEsol": 0.023, "RPBE": 0.022}, {"member": "Bi on a site of Nb", "r2SCAN": -0.002, "PBEsol": -0.051, "RPBE": -0.049}], "agreement": {"margin": 0.01, "all methods": {"on_each_member's_sign": {"agree": 39, "disagree": 1, "too_close_to_tell": 4}, "on_each_pair's_order": {"agree": 887, "disagree": 23, "too_close_to_tell": 36}}, "PBEsol against r2SCAN": {"on_each_member's_sign": {"agree": 39, "disagree": 1, "too_close_to_tell": 4}, "on_each_pair's_order": {"agree": 890, "disagree": 23, "too_close_to_tell": 33}, "mean_difference": 0.00336, "mean_absolute_difference_as_percent_of_the_mean_size": 11.6, "mean_absolute_difference_in_changes_between_members_as_percent_of_their_mean_size": 11.5}, "RPBE against r2SCAN": {"on_each_member's_sign": {"agree": 40, "disagree": 1, "too_close_to_tell": 3}, "on_each_pair's_order": {"agree": 898, "disagree": 12, "too_close_to_tell": 36}, "mean_difference": -0.00632, "mean_absolute_difference_as_percent_of_the_mean_size": 13.5, "mean_absolute_difference_in_changes_between_members_as_percent_of_their_mean_size": 12.5}}}, {"quantity": "the segregation energy on the next site, 3.6 Å from the fault's middle, in eV", "methods_and_checks": ["Each energy is against a site far from the fault, and is negative where the fault binds the guest. r²SCAN relaxed a member in our DFT code, with plane waves and PAW, and any other functional is a single point on that structure, scaled to its own volume but for HSE06 and TASK. These segregation energies haven't been checked against measurements."], "members": [{"member": "a vacancy of Nb", "r2SCAN": 0.03, "PBEsol": 0.018, "RPBE": 0.011}, {"member": "Li on a site of Nb", "r2SCAN": 0.018, "PBEsol": 0.034, "RPBE": 0.022}, {"member": "Be on a site of Nb", "r2SCAN": 0.063, "PBEsol": 0.077, "RPBE": 0.058}, {"member": "Mg on a site of Nb", "r2SCAN": 0.055, "PBEsol": 0.056, "RPBE": 0.054}, {"member": "Al on a site of Nb", "r2SCAN": 0.077, "PBEsol": 0.086, "RPBE": 0.075}, {"member": "Si on a site of Nb", "r2SCAN": 0.142, "PBEsol": 0.153, "RPBE": 0.133}, {"member": "P on a site of Nb", "r2SCAN": 0.198, "PBEsol": 0.211, "RPBE": 0.178}, {"member": "S on a site of Nb", "note": "The guest lies 0.41 Å off its site at the reference, and not every direction was tried at each site. ", "r2SCAN": 0.169, "PBEsol": 0.182, "RPBE": 0.14}, {"member": "Ca on a site of Nb", "r2SCAN": 0.018, "PBEsol": 0.009, "RPBE": 0.031}, {"member": "Sc on a site of Nb", "r2SCAN": -0.027, "PBEsol": -0.029, "RPBE": -0.021, "r2SCAN in VASP": -0.027}, {"member": "Ti on a site of Nb", "r2SCAN": -0.025, "PBEsol": -0.028, "RPBE": -0.024}, {"member": "V on a site of Nb", "note": "In PBEsol the largest moments at the main sites are 0, 0, 0 and 0 μB, unlike r²SCAN's, so its energies are of another magnetic state. In RPBE the largest moments at the main sites are 0, 0, 0 and 0 μB, unlike r²SCAN's, so its energies are of another magnetic state.", "r2SCAN": 0.034, "PBEsol": -0.004, "RPBE": -0.004}, {"member": "Cr on a site of Nb", "note": "In PBEsol the largest moments at the main sites are 0.4, 0, 0 and 0 μB, unlike r²SCAN's, so its energies are of another magnetic state. In RPBE the largest moments at the main sites are 1.89, 1.75, 1.79 and 1.76 μB, unlike r²SCAN's, so its energies are of another magnetic state.", "r2SCAN": 0.089, "PBEsol": 0.048, "RPBE": 0.062}, {"member": "Mn on a site of Nb", "note": "In PBEsol the largest moments at the main sites are 1.73, 1.95, 1.76 and 1.53 μB, unlike r²SCAN's, so its energies are of another magnetic state. In RPBE the largest moments at the main sites are 2.58, 2.64, 2.61 and 2.49 μB, unlike r²SCAN's, so its energies are of another magnetic state.", "r2SCAN": 0.091, "PBEsol": 0.092, "RPBE": 0.081}, {"member": "Fe on a site of Nb", "note": "In PBEsol the largest moments at the main sites are 0, 0 and 0 μB, unlike r²SCAN's, so its energies are of another magnetic state. In RPBE the largest moments at the main sites are 1.18, 1.51 and 1.48 μB, unlike r²SCAN's, so its energies are of another magnetic state.", "r2SCAN": 0.089, "PBEsol": 0.157, "RPBE": 0.116}, {"member": "Co on a site of Nb", "note": "In PBEsol the largest moments at the main sites are 0, 0, 0 and 0 μB, unlike r²SCAN's, so its energies are of another magnetic state. In RPBE the largest moments at the main sites are 0, 0, 0.73 and 0.39 μB, unlike r²SCAN's, so its energies are of another magnetic state.", "r2SCAN": 0.117, "PBEsol": 0.173, "RPBE": 0.148}, {"member": "Cu on a site of Nb", "r2SCAN": 0.118, "PBEsol": 0.126, "RPBE": 0.105}, {"member": "Zn on a site of Nb", "r2SCAN": 0.094, "PBEsol": 0.103, "RPBE": 0.087}, {"member": "Ga on a site of Nb", "r2SCAN": 0.115, "PBEsol": 0.123, "RPBE": 0.107}, {"member": "Ge on a site of Nb", "r2SCAN": 0.156, "PBEsol": 0.165, "RPBE": 0.144}, {"member": "As on a site of Nb", "r2SCAN": 0.2, "PBEsol": 0.206, "RPBE": 0.183}, {"member": "Se on a site of Nb", "r2SCAN": 0.217, "PBEsol": 0.225, "RPBE": 0.192}, {"member": "Y on a site of Nb", "r2SCAN": 0.002, "PBEsol": -0.003, "RPBE": 0.008}, {"member": "Mo on a site of Nb", "r2SCAN": 0.058, "PBEsol": 0.055, "RPBE": 0.051}, {"member": "Ru on a site of Nb", "r2SCAN": 0.176, "PBEsol": 0.171, "RPBE": 0.156}, {"member": "Rh on a site of Nb", "r2SCAN": 0.203, "PBEsol": 0.201, "RPBE": 0.18}, {"member": "Pd on a site of Nb", "r2SCAN": 0.198, "PBEsol": 0.199, "RPBE": 0.177}, {"member": "Ag on a site of Nb", "r2SCAN": 0.172, "PBEsol": 0.174, "RPBE": 0.155}, {"member": "Cd on a site of Nb", "r2SCAN": 0.157, "PBEsol": 0.153, "RPBE": 0.143}, {"member": "In on a site of Nb", "r2SCAN": 0.158, "PBEsol": 0.15, "RPBE": 0.143}, {"member": "Sn on a site of Nb", "r2SCAN": 0.167, "PBEsol": 0.161, "RPBE": 0.152}, {"member": "Sb on a site of Nb", "r2SCAN": 0.189, "PBEsol": 0.185, "RPBE": 0.173}, {"member": "Te on a site of Nb", "r2SCAN": 0.217, "PBEsol": 0.213, "RPBE": 0.198}, {"member": "La on a site of Nb", "r2SCAN": 0.097, "PBEsol": 0.096, "RPBE": 0.087}, {"member": "Hf on a site of Nb", "r2SCAN": -0.02, "PBEsol": -0.023, "RPBE": -0.016}, {"member": "Ta on a site of Nb", "r2SCAN": -0.001, "PBEsol": -0.003, "RPBE": -0.002}, {"member": "W on a site of Nb", "r2SCAN": 0.052, "PBEsol": 0.049, "RPBE": 0.045}, {"member": "Re on a site of Nb", "r2SCAN": 0.122, "PBEsol": 0.117, "RPBE": 0.108}, {"member": "Os on a site of Nb", "r2SCAN": 0.184, "PBEsol": 0.179, "RPBE": 0.164}, {"member": "Ir on a site of Nb", "r2SCAN": 0.227, "PBEsol": 0.223, "RPBE": 0.202}, {"member": "Pt on a site of Nb", "r2SCAN": 0.239, "PBEsol": 0.238, "RPBE": 0.213}, {"member": "Au on a site of Nb", "r2SCAN": 0.227, "PBEsol": 0.225, "RPBE": 0.201}, {"member": "Pb on a site of Nb", "r2SCAN": 0.22, "PBEsol": 0.204, "RPBE": 0.197}, {"member": "Bi on a site of Nb", "r2SCAN": 0.233, "PBEsol": 0.217, "RPBE": 0.21}], "agreement": {"margin": 0.01, "all methods": {"on_each_member's_sign": {"agree": 40, "disagree": 0, "too_close_to_tell": 4}, "on_each_pair's_order": {"agree": 828, "disagree": 16, "too_close_to_tell": 102}}, "PBEsol against r2SCAN": {"on_each_member's_sign": {"agree": 40, "disagree": 0, "too_close_to_tell": 4}, "on_each_pair's_order": {"agree": 836, "disagree": 12, "too_close_to_tell": 98}, "mean_difference": 0.00111, "mean_absolute_difference_as_percent_of_the_mean_size": 8.4, "mean_absolute_difference_in_changes_between_members_as_percent_of_their_mean_size": 17.6}, "RPBE against r2SCAN": {"on_each_member's_sign": {"agree": 41, "disagree": 0, "too_close_to_tell": 3}, "on_each_pair's_order": {"agree": 852, "disagree": 8, "too_close_to_tell": 86}, "mean_difference": -0.0112, "mean_absolute_difference_as_percent_of_the_mean_size": 12.4, "mean_absolute_difference_in_changes_between_members_as_percent_of_their_mean_size": 16.6}}}]}